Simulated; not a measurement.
{"material": "P4/mbm YB₄(100) on P4₂/mbc PdSe(100)", "family": "metals on semiconductors and insulators", "design": {"substrate": "PdSe", "film": "YB4", "fit": 1}, "method": "One abrupt interface between two stoichiometric slabs in vacuum, at 0 K, with the film strained to the substrate. Indices are on the axes of each space group's standard setting. Each crystal was relaxed beforehand in r²SCAN+rVV10 in VASP. The learned potential PET-MAD ranked its faces and endings, and with D3 chose the arrangement, and but for magnetic metals and some other magnets set the film's thinning and inner displacements and each slab's far face, which DFT holds as they are. r²SCAN+rVV10 in our DFT code (PAW, 480 eV, dipole correction) relaxed up to 6 Å on each side of the interface, and the same atoms of each slab alone, for up to three pairs of endings. The values are those of the pair with the highest work of separation less the cost of its two cuts, which is the potential's less what the bare slabs gain in DFT. Band edges are those of the unstrained bulk crystals in HSE06, plus any spin–orbit shift from r²SCAN in VASP, lined up by the atoms' potentials in each slab's middle, and followed to the interface along any field there.", "check_against_measurements": {"summary": "The barriers were compared with published measurements on 249 pairs, whatever face was measured and with a pair's two barriers related by its measured gap, and were 0.45 eV off for electrons and 0.53 for holes (root mean square), with the largest misses on wide gaps. Their differences between two substrates under one metal beat predicting none, though for electrons only narrowly without the gaps of over 5 eV, but those between two metals on one substrate didn't: they were 0.44 eV off against 0.38, though 70% of those measured at 0.2 eV or more had the right sign. The works were compared with those of 62 pairs, mostly from liquid drops on ceramics or glass and then raised by 28% (the median by which the solid metals' calculated surface energies exceed their liquids' measured surface tensions), and were 0.76 J/m² too high on average, most of all on nitrides, SiC and diamond, and their differences were worse than predicting none (1.04 against 0.54 J/m²). The dipole is unchecked. Where two metals' barriers were calculated to differ by 0.65 eV or more, the measured difference was typically a third of that, so a ranking of metals is the calculation's, and may not hold in real contacts. The 25 electron barriers that were calculated at 0.6 eV or less, with 1.5 eV or more for holes, were 0.5 eV too low on average. About a fifth of the library was added after this comparison: most of its magnets, ordered alloys and semimetals, every crystal of over 24 atoms, and those with Pr, Nd or a noble gas. Eleven electron barriers with those metals, seven of them Cr's, were then 0.77 eV off, or 0.43 without Cr on BN, which was 2.2 eV too low. Three more were stopped unfinished.", "properties": {"electron barrier": {"bar": "missed, with an error in a change of substrate of 0.63 eV, against a bar of 0.40 and 1.31 for predicting no change", "least_change_taken_as_resolved": "0.65 eV"}, "hole barrier": {"bar": "missed, with an error in a change of substrate of 0.80 eV, against a bar of 0.40 and 1.71 for predicting no change", "least_change_taken_as_resolved": "0.8 eV"}}, "failed": {"a barrier's change between two metals on one substrate": "an error of 0.44 eV, against a bar of 0.40 and 0.38 for predicting no change", "work of separation": "an error in a change of 1.04 J/m², against a bar of 0.45 and 0.54 for predicting no change"}}, "known_limit": "Against measurements of liquid metals on crystals with a gap, this method's works of separation did worse than predicting no change. They are those of ideal, clean faces, and can be many times the measured ones, above all on diamond, SiC and nitrides.", "warnings": ["Only those faces of PdSe that have small cells were tried, so it may have one of lower energy.", "Nothing tests how far the two crystals would react in time, or whether this interface could be grown. Other faces, endings or oxygen contents can give very different values."], "caution": "Some of these results are doubtful; see the notes after them.", "substrate": {"formula": "PdSe", "space_group": "P4_2/mbc", "lattice_lengths_A": [11.649, 11.649, 7.026], "face": "(100)", "cells_in_the_ending": 1, "outer_planes_before_relaxing": "Pd, Se₂ at 0.6 Å, Pd₂ at 1.1 Å, Pd₂Se₄ at 1.5 Å", "on_the_relaxed_bare_face": "each element's outermost atom lies at a depth of 0.0 Å for Se and 0.1 Å for Pd", "hse06_gap_eV": 0.91, "r2scan_rvv10_gap_without_spin_orbit_coupling_eV": 0.36, "spin_orbit_coupling_included": true, "bare_ionisation_energy_eV": 5.94, "bare_electron_affinity_eV": 5.04}, "film": {"formula": "YB4", "space_group": "P4/mbm", "lattice_lengths_A": [7.096, 7.096, 4.013], "face": "(100)", "cells_in_the_ending": 1, "outer_planes_before_relaxing": "YB, B at 0.7 Å, B₃ at 1.2 Å, B at 1.6 Å", "on_the_relaxed_bare_face": "each element's outermost atom lies at a depth of 0.0 Å for Y and 0.0 Å for B", "note": "The lattice lengths are the unstrained crystal's, and the bare levels the strained film's.", "bare_work_function_eV": 3.86}, "fit": "3 cells of YB₄(100) on 1 of PdSe(100), with [010] along [001], in 81.8 Å² and 216 atoms; the film is strained by −1.0% and −3.2% in the plane and +0.6% along its normal", "values": {"electron_barrier_eV": 0.14, "hole_barrier_eV": 0.77, "work_of_separation_J_per_m2": 2.57, "shortest_distance_across_A": 2.0, "interface_dipole_eV": -1.32}, "standard_errors": {"work_of_separation_J_per_m2": 0.05, "electron_barrier_eV": 0.2, "hole_barrier_eV": 0.2, "interface_dipole_eV": 0.2, "shortest_distance_across_A": 0.01}, "definitions": {"electron_barrier_eV": "The substrate's conduction edge less the Fermi level.", "hole_barrier_eV": "The Fermi level less the substrate's valence edge.", "work_of_separation_J_per_m2": "The energy to part the interface into two relaxed slabs, with the film still strained.", "shortest_distance_across_A": "The shortest distance between an atom of the substrate and one of the film.", "interface_dipole_eV": "How far joining raises the film's levels against the substrate's, from where a common vacuum level puts them.", "standard_errors": "Rough allowances for tied endings, a field in a slab, charge in r²SCAN's bands or a semimetal's gap on the k-mesh. They aren't statistical, and leave out the method's own error."}, "search": ["the learned potential PET-MAD, with D3's dispersion, relaxed 32 placings of 2 pairs of endings, and has a work of separation of 2.65 J/m² for this one", "PdSe ends, before relaxing and in one cell of its face, in Pd, Se₂ at 0.6 Å, Pd₂ at 1.1 Å, Pd₂Se₄ at 1.5 Å", "YB₄ ends, before relaxing and in one cell of its face, in YB, B at 0.7 Å, B₃ at 1.2 Å, B at 1.6 Å"], "other_endings": ["in the same DFT with PdSe ending in Pd, Pd₂Se₄ at 0.7 Å, Pd₂ at 1.1 Å, Se₂ at 1.5 Å, which ranks 0.03 J/m² behind: electron barrier 0.08 eV, hole barrier 0.82 eV, dipole −1.40 eV and work of separation 2.47 J/m², with a bare ionisation energy of 6.08 eV for PdSe and B–Pd nearest across (its joined cell's furthest atom, of Pd, moved 0.90 Å; less sure, for charge in r²SCAN's own bands and a rearranged bare slab)", "another pair of endings ties with the first, in this ranking or in the potential's alone, so its values could have come first"], "bonding": "shortest distance across 2.00 Å (B–Se, the film's atom first); contacts within 1.17 times their covalent radii and 0.7 Å of both atoms' shortest: B–Se 3.7 per nm² at 2.00–2.10 Å, B–Pd 7.3 per nm² at 2.10–2.49 Å, Y–Se 4.9 per nm² at 2.70–3.13 Å, Y–Pd 2.4 per nm² at 2.79–2.80 Å", "structure": {"cell_A": [[7.026, 0.0, 0.0], [0.0, 11.649, 0.0], [0.0, 0.0, 50.4]], "symbols": "Pd Se Se Pd Pd Pd Pd Se Se Se Se Pd Pd Se Se Se Se Pd Pd Pd Pd Se Se Pd Pd Se Se Pd Pd Pd Pd Se Se Se Se Pd Pd Se Se Se Se Pd Pd Pd Pd Se Se Pd Pd Se Se Pd Pd Pd Pd Se Se Se Se Pd Pd Se Se Se Se Pd Pd Pd Pd Se Se Pd Pd Se Se Pd Pd Pd Pd Se Se Se Se Pd Pd Se Se Se Se Pd Pd Pd Pd Se Se Pd Y B B B B B B B B Y Y B B B B B B B B Y Y B B B B B B B B Y Y B B B B B B B B Y Y B B B B B B B B Y Y B B B B B B B B Y Y B B B B B B B B Y Y B B B B B B B B Y Y B B B B B B B B Y Y B B B B B B B B Y Y B B B B B B B B Y Y B B B B B B B B Y", "substrate_atoms": 96, "positions_from_the_learned_potential_A": [[0.0, 9.28, 7.28], [1.78, 7.22, 7.04], [5.25, 7.22, 7.03], [3.51, 8.94, 7.57], [3.52, 5.54, 7.89], [2.09, 1.53, 7.97], [4.93, 1.53, 7.97], [5.34, 3.9, 7.83], [1.68, 3.9, 7.83], [5.19, 10.66, 7.97], [1.84, 10.66, 7.97], [0.0, 7.15, 8.8], [7.03, 4.35, 9.59], [1.78, 1.14, 10.34], [5.25, 1.14, 10.34], [1.63, 7.89, 10.48], [5.39, 7.89, 10.48], [5.14, 10.36, 10.44], [1.88, 10.36, 10.44], [3.51, 6.34, 10.7], [3.51, 2.72, 10.81], [5.13, 4.54, 11.2], [1.9, 4.54, 11.2], [0.0, 1.66, 11.85], [0.0, 7.48, 12.27], [5.09, 10.37, 12.91], [1.93, 10.37, 12.91], [3.51, 8.52, 13.31], [3.51, 0.53, 13.46], [1.76, 4.51, 13.66], [5.27, 4.51, 13.66], [1.58, 2.06, 13.69], [5.44, 2.06, 13.69], [5.27, 6.95, 13.85], [1.76, 6.95, 13.85], [0.0, 10.14, 14.45], [0.0, 1.51, 15.5], [1.76, 4.7, 16.1], [5.27, 4.7, 16.1], [5.44, 9.59, 16.25], [1.58, 9.59, 16.25], [5.27, 7.14, 16.29], [1.76, 7.14, 16.29], [3.51, 11.12, 16.49], [3.51, 3.13, 16.63], [1.93, 1.28, 17.04], [5.09, 1.28, 17.04], [0.0, 4.16, 17.67], [0.0, 9.99, 18.1], [1.93, 7.1, 18.73], [5.09, 7.1, 18.73], [3.51, 8.95, 19.14], [3.51, 5.3, 19.28], [1.76, 1.31, 19.48], [5.27, 1.31, 19.48], [5.44, 3.76, 19.52], [1.58, 3.76, 19.52], [5.27, 10.52, 19.67], [1.76, 10.52, 19.67], [0.0, 7.34, 20.27], [0.0, 4.31, 21.32], [1.76, 1.12, 21.92], [5.27, 1.12, 21.92], [1.58, 7.89, 22.08], [5.44, 7.89, 22.08], [5.27, 10.33, 22.11], [1.76, 10.33, 22.11], [3.51, 6.35, 22.31], [3.51, 2.7, 22.46], [5.09, 4.54, 22.86], [1.93, 4.54, 22.86], [0.0, 1.66, 23.49], [7.02, 7.47, 23.97], [5.14, 10.29, 24.62], [1.92, 10.33, 24.6], [3.49, 8.49, 25.1], [3.54, 0.48, 25.03], [1.82, 4.59, 25.3], [5.25, 4.52, 25.31], [1.69, 2.15, 25.12], [5.4, 2.09, 25.2], [5.3, 6.94, 25.62], [1.64, 7.02, 25.74], [0.08, 10.19, 26.18], [0.09, 1.43, 26.78], [1.95, 4.48, 27.73], [5.59, 4.39, 27.8], [5.25, 9.39, 28.27], [1.44, 9.23, 28.93], [5.41, 6.78, 28.19], [1.55, 6.72, 28.68], [2.82, 10.31, 27.22], [3.69, 2.71, 27.71], [2.02, 0.85, 28.04], [5.35, 1.11, 28.42], [0.65, 3.2, 29.34], [0.03, 0.23, 43.37], [1.83, 2.17, 43.37], [5.12, 2.17, 42.59], [3.45, 2.17, 42.54], [2.23, 1.02, 42.17], [2.23, 3.32, 42.17], [0.99, 2.17, 41.78], [6.35, 2.18, 41.48], [2.48, 2.17, 40.88], [4.41, 0.23, 40.85], [0.97, 0.24, 39.88], [6.02, 2.17, 39.78], [2.86, 2.17, 39.2], [4.52, 2.17, 38.82], [5.75, 3.32, 38.55], [5.76, 1.02, 38.55], [7.0, 2.18, 38.27], [1.63, 2.19, 37.92], [5.49, 2.16, 37.3], [3.53, 0.23, 37.24], [0.02, 0.23, 36.3], [1.98, 2.16, 36.24], [5.14, 2.19, 35.61], [3.48, 2.17, 35.27], [2.24, 1.01, 34.98], [2.24, 3.32, 34.98], [1.01, 2.17, 34.7], [6.37, 2.21, 34.34], [2.52, 2.17, 33.74], [4.49, 0.25, 33.7], [0.95, 0.22, 32.72], [6.01, 2.21, 32.66], [2.89, 2.18, 32.02], [4.53, 2.17, 31.66], [5.76, 3.33, 31.32], [5.77, 0.99, 31.49], [7.01, 2.12, 31.18], [1.62, 2.22, 30.98], [5.58, 2.03, 30.19], [3.46, 0.17, 30.23], [0.03, 4.12, 43.37], [1.83, 6.06, 43.37], [5.12, 6.06, 42.59], [3.45, 6.06, 42.54], [2.23, 4.91, 42.17], [2.23, 7.2, 42.17], [0.99, 6.06, 41.78], [6.35, 6.06, 41.48], [2.48, 6.06, 40.88], [4.41, 4.11, 40.85], [0.97, 4.12, 39.88], [6.02, 6.05, 39.78], [2.86, 6.06, 39.2], [4.52, 6.05, 38.82], [5.75, 7.21, 38.55], [5.76, 4.9, 38.55], [7.0, 6.06, 38.27], [1.63, 6.07, 37.92], [5.49, 6.04, 37.3], [3.53, 4.11, 37.24], [0.02, 4.11, 36.3], [1.98, 6.04, 36.24], [5.14, 6.08, 35.61], [3.48, 6.05, 35.26], [2.25, 4.89, 34.98], [2.24, 7.2, 34.99], [1.01, 6.04, 34.72], [6.37, 6.02, 34.35], [2.51, 6.05, 33.73], [4.47, 4.11, 33.66], [0.93, 4.14, 32.69], [6.02, 6.01, 32.68], [2.85, 6.07, 32.02], [4.54, 6.05, 31.71], [5.78, 7.21, 31.5], [5.78, 4.92, 31.32], [7.0, 6.08, 31.11], [1.62, 6.17, 30.86], [5.52, 6.17, 30.19], [3.52, 4.23, 30.08], [0.03, 8.0, 43.37], [1.83, 9.94, 43.37], [5.12, 9.94, 42.59], [3.45, 9.94, 42.54], [2.23, 8.79, 42.17], [2.23, 11.09, 42.17], [0.99, 9.94, 41.78], [6.35, 9.94, 41.48], [2.48, 9.94, 40.88], [4.41, 8.0, 40.85], [0.97, 8.0, 39.88], [6.02, 9.94, 39.78], [2.86, 9.94, 39.2], [4.52, 9.94, 38.82], [5.75, 11.09, 38.55], [5.76, 8.78, 38.55], [7.0, 9.95, 38.27], [1.63, 9.96, 37.92], [5.49, 9.93, 37.3], [3.53, 8.0, 37.24], [0.02, 8.0, 36.3], [1.98, 9.93, 36.24], [5.14, 9.96, 35.61], [3.48, 9.94, 35.26], [2.25, 8.78, 35.0], [2.25, 11.09, 34.99], [1.01, 9.93, 34.72], [6.37, 9.95, 34.37], [2.51, 9.93, 33.74], [4.48, 7.98, 33.71], [0.92, 7.98, 32.77], [6.0, 9.94, 32.71], [2.85, 9.89, 32.04], [4.51, 9.91, 31.73], [5.76, 11.07, 31.43], [5.77, 8.77, 31.5], [6.98, 9.92, 31.22], [1.59, 9.85, 30.91], [5.55, 9.87, 30.23], [3.59, 7.99, 30.18]], "relaxed_positions_A": [[0.0, 9.28, 7.28], [1.78, 7.22, 7.04], [5.25, 7.22, 7.03], [3.51, 8.94, 7.57], [3.52, 5.54, 7.89], [2.09, 1.53, 7.97], [4.93, 1.53, 7.97], [5.34, 3.9, 7.83], [1.68, 3.9, 7.83], [5.19, 10.66, 7.97], [1.84, 10.66, 7.97], [0.0, 7.15, 8.8], [7.03, 4.35, 9.59], [1.78, 1.14, 10.34], [5.25, 1.14, 10.34], [1.63, 7.89, 10.48], [5.39, 7.89, 10.48], [5.14, 10.36, 10.44], [1.88, 10.36, 10.44], [3.51, 6.34, 10.7], [3.51, 2.72, 10.81], [5.13, 4.54, 11.2], [1.9, 4.54, 11.2], [0.0, 1.66, 11.85], [0.0, 7.48, 12.27], [5.09, 10.37, 12.91], [1.93, 10.37, 12.91], [3.51, 8.52, 13.31], [3.51, 0.53, 13.46], [1.76, 4.51, 13.66], [5.27, 4.51, 13.66], [1.58, 2.06, 13.69], [5.44, 2.06, 13.69], [5.27, 6.95, 13.85], [1.76, 6.95, 13.85], [0.0, 10.14, 14.45], [0.0, 1.51, 15.5], [1.76, 4.7, 16.1], [5.27, 4.7, 16.1], [5.44, 9.59, 16.25], [1.58, 9.59, 16.25], [5.27, 7.14, 16.29], [1.76, 7.14, 16.29], [3.51, 11.12, 16.49], [3.51, 3.13, 16.63], [1.93, 1.28, 17.04], [5.09, 1.28, 17.04], [0.0, 4.16, 17.67], [0.0, 9.99, 18.1], [1.93, 7.1, 18.73], [5.09, 7.1, 18.73], [3.51, 8.95, 19.14], [3.51, 5.3, 19.28], [1.76, 1.31, 19.48], [5.27, 1.31, 19.48], [5.44, 3.76, 19.52], [1.58, 3.76, 19.52], [5.27, 10.52, 19.67], [1.76, 10.52, 19.67], [0.0, 7.34, 20.27], [0.0, 4.31, 21.32], [1.76, 1.12, 21.92], [5.27, 1.12, 21.92], [1.58, 7.89, 22.08], [5.44, 7.89, 22.08], [5.27, 10.33, 22.11], [1.76, 10.33, 22.11], [3.51, 6.35, 22.31], [3.51, 2.7, 22.46], [5.09, 4.54, 22.86], [1.93, 4.54, 22.86], [0.0, 1.66, 23.49], [7.03, 7.46, 23.97], [5.12, 10.3, 24.62], [1.89, 10.34, 24.62], [3.47, 8.52, 25.13], [3.52, 0.49, 24.99], [1.82, 4.59, 25.32], [5.2, 4.54, 25.31], [1.68, 2.15, 25.14], [5.39, 2.11, 25.2], [5.29, 6.97, 25.61], [1.65, 7.02, 25.78], [0.04, 10.21, 26.19], [0.06, 1.49, 26.82], [1.8, 4.45, 27.77], [5.51, 4.42, 27.76], [5.22, 9.41, 28.28], [1.48, 9.21, 28.94], [5.31, 6.79, 28.18], [1.65, 6.71, 28.65], [2.72, 10.43, 27.18], [3.62, 2.77, 27.75], [1.95, 0.95, 28.19], [5.29, 1.12, 28.37], [0.38, 3.23, 29.38], [0.03, 0.21, 43.36], [1.83, 2.15, 43.36], [5.12, 2.15, 42.59], [3.46, 2.15, 42.54], [2.24, 1.0, 42.17], [2.24, 3.3, 42.17], [1.0, 2.15, 41.78], [6.36, 2.16, 41.47], [2.49, 2.15, 40.88], [4.41, 0.21, 40.85], [0.97, 0.22, 39.87], [6.03, 2.15, 39.78], [2.87, 2.15, 39.2], [4.52, 2.15, 38.82], [5.76, 3.3, 38.55], [5.76, 1.0, 38.55], [7.0, 2.16, 38.27], [1.64, 2.17, 37.92], [5.5, 2.14, 37.3], [3.54, 0.21, 37.24], [0.03, 0.21, 36.29], [1.99, 2.14, 36.24], [5.15, 2.17, 35.61], [3.49, 2.16, 35.26], [2.25, 1.0, 34.98], [2.25, 3.3, 34.97], [1.01, 2.16, 34.69], [6.36, 2.19, 34.35], [2.54, 2.14, 33.72], [4.49, 0.22, 33.71], [0.95, 0.2, 32.74], [6.01, 2.19, 32.64], [2.9, 2.15, 32.0], [4.55, 2.17, 31.62], [5.79, 3.31, 31.27], [5.76, 0.97, 31.47], [7.03, 2.06, 31.2], [1.62, 2.17, 30.95], [5.62, 1.98, 30.15], [3.48, 0.08, 30.22], [0.03, 4.1, 43.36], [1.83, 6.04, 43.36], [5.12, 6.04, 42.59], [3.46, 6.04, 42.54], [2.24, 4.89, 42.17], [2.24, 7.18, 42.17], [1.0, 6.03, 41.78], [6.36, 6.04, 41.47], [2.49, 6.04, 40.88], [4.41, 4.09, 40.85], [0.97, 4.1, 39.87], [6.03, 6.03, 39.78], [2.87, 6.04, 39.2], [4.52, 6.03, 38.82], [5.76, 7.19, 38.55], [5.76, 4.88, 38.55], [7.0, 6.04, 38.27], [1.64, 6.05, 37.92], [5.5, 6.02, 37.3], [3.54, 4.09, 37.24], [0.03, 4.09, 36.29], [1.99, 6.02, 36.24], [5.15, 6.05, 35.61], [3.49, 6.03, 35.27], [2.25, 4.87, 34.97], [2.25, 7.18, 34.99], [1.01, 6.03, 34.71], [6.37, 6.01, 34.36], [2.52, 6.03, 33.74], [4.48, 4.1, 33.68], [0.94, 4.12, 32.7], [6.03, 5.99, 32.66], [2.87, 6.06, 32.04], [4.55, 6.04, 31.71], [5.8, 7.19, 31.49], [5.81, 4.9, 31.29], [7.02, 6.08, 31.09], [1.65, 6.14, 30.85], [5.52, 6.18, 30.18], [3.47, 4.22, 30.13], [0.03, 7.98, 43.36], [1.83, 9.92, 43.36], [5.12, 9.92, 42.59], [3.46, 9.92, 42.54], [2.24, 8.77, 42.17], [2.24, 11.07, 42.17], [1.0, 9.92, 41.78], [6.36, 9.92, 41.47], [2.49, 9.92, 40.88], [4.41, 7.98, 40.85], [0.97, 7.98, 39.87], [6.03, 9.92, 39.78], [2.87, 9.92, 39.2], [4.52, 9.91, 38.82], [5.76, 11.07, 38.55], [5.76, 8.76, 38.55], [7.0, 9.92, 38.27], [1.64, 9.94, 37.92], [5.5, 9.91, 37.3], [3.54, 7.98, 37.24], [0.03, 7.97, 36.29], [1.99, 9.91, 36.24], [5.15, 9.94, 35.61], [3.49, 9.92, 35.27], [2.25, 8.76, 34.99], [2.25, 11.07, 34.99], [1.01, 9.91, 34.72], [6.37, 9.93, 34.38], [2.52, 9.91, 33.75], [4.5, 7.96, 33.74], [0.94, 7.96, 32.78], [6.01, 9.92, 32.71], [2.87, 9.87, 32.07], [4.54, 9.89, 31.74], [5.78, 11.05, 31.42], [5.8, 8.75, 31.49], [7.0, 9.9, 31.22], [1.61, 9.81, 30.95], [5.56, 9.84, 30.23], [3.58, 7.96, 30.25]], "largest_force_eV_per_A": 0.056}, "notes_on_the_results": {"warnings": ["Alone, the slab of PdSe has states deep in its gap, as a face that isn't fully reconstructed does. Its bare levels, the dipole and the work may therefore be far from a real surface's, and so may the line-up where the crystals hardly bond.", "The Fermi level has reached r²SCAN's own conduction band, whose carriers hold it back, so the barriers are less sure. The edges are read just behind the relaxed atoms.", "The joined cell has rearranged, moving an atom of Pd in PdSe by 1.4 Å, and another search could end elsewhere."]}, "run_times": ["structure search with the learned potential PET-MAD and D3 (216 atoms): 815 s on 16 vCPUs (AMD EPYC).", "r²SCAN+rVV10 potentials and edges of a bulk crystal in our DFT code (48 atoms): 15 s on 16 vCPUs (AMD EPYC).", "HSE06 band edges of a bulk crystal in our DFT code (48 atoms): 32 s on 60 vCPUs (AMD EPYC).", "r²SCAN+rVV10 relaxation of a slab in our DFT code, 5 runs (96 to 216 atoms): 58 to 450 s each on 16 vCPUs (AMD EPYC).", "r²SCAN+rVV10 single point of a slab in our DFT code, 2 runs (216 atoms): 528 to 594 s each on 60 vCPUs (Intel Xeon).", "r²SCAN+rVV10 single point of a slab in our DFT code, 3 runs (96 to 120 atoms): 88 to 299 s each on 16 vCPUs (AMD EPYC)."]}